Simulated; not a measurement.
{"formula": "BaPdO3", "space_group": "P6_3cm", "property": "orbital make-up of the electronic states", "method": {"name": "r²SCAN, with Löwdin's projections of the states", "program": "our DFT code", "known_error": "In our tests on 61 crystals, our DFT code and VASP agreed within 0.05 eV on a centre and 1 point on a share nine times in ten, but another choice of orbitals often changes a share by 10 to 60% of itself, and typically moves a centre by 0.1 eV, or by 0.3 for an early metal's d and 0.7 for a metal's p."}, "notes": ["Our DFT code projects the states on free atoms' orbitals, made orthogonal by Löwdin's method, and our own script averages over energy, so counts and shares are approximate.", "A shell's centre is the mean energy of the middle 80% of its filled states, over all its element's atoms, and its marks are the means around their 10% and 90% points. Its count includes its share of the bonds, so a formally empty shell has one too.", "What a shell has below the lowest energy that is counted, as in the 2s bands of N, O and F, is left out, so its count can be short.", "Energies are from the valence-band top, and states are counted down to −12 eV, or −17 for Ba 5p. A shell may have gaps between its marks, so its centre is a mean and needn't be a level. Weight in a distant band can pull a mark far out, and the centre too.", "The shares of the highest filled and the lowest empty state are means over any states that are degenerate with them. Those within 0.3 eV can differ, since a flatter band nearby can outweigh that state.", "The rest of the states lies in shells that aren't named, such as most elements' outer s, or in no orbital, as between the atoms. Most metals' empty p shells aren't projected on, so their neighbours' counts and shares take in part of that weight.", "The empty d shell of Ba is projected on for the shares, and not for the counts.", "The d shell of Ba is wide enough to take in part of the neighbours' states, so its weight in the filled states can be too high.", "These states are calculated without spin–orbit coupling, which would split Ba 5p.", "The remaining notes are on the crystal's structure and ground state.", "In our tests on compounds of Rh, Ir, Pd, Pt or Au with oxygen or a halogen, the gap in r²SCAN was typically 30 to 50% narrower than HSE06's, which may itself be too wide."], "structure": {"cell": {"a": 9.858, "c": 5.367}, "sites": [["Ba", "6c", 0.3343, 0, 0], ["Pd", "2a", 0, 0, 0.1353], ["Pd", "4b", "1/3", "2/3", 0.3542], ["O", "6c", 0.1528, 0, 0.3833], ["O", "12d", 0.1809, 0.5138, 0.6063]], "relaxed_in": "r²SCAN", "starting_structure": "a guess, made by putting other elements into another crystal's structure, and relaxing or resizing it with learned potentials"}, "values": {"filled_shells": {"Ba 5p": {"electrons_per_atom": 5.9, "centre_eV": -11.11, "lower_mark_eV": -11.3, "upper_mark_eV": -10.1}, "Pd 4d": {"electrons_per_atom": 7.9, "centre_eV": -3.87, "lower_mark_eV": -5.9, "upper_mark_eV": -0.7}, "O 2p": {"electrons_per_atom": 5.0, "centre_eV": -2.64, "lower_mark_eV": -5.5, "upper_mark_eV": -0.7}}, "shares_within_0.3_eV_of_the_valence_band_top_percent": {"O 2p": 62, "Pd 4d": 32, "Ba 5d": 3, "the rest": 3}, "shares_within_0.3_eV_of_the_conduction_band_bottom_percent": {"O 2p": 47, "Pd 4d": 41, "Ba 5d": 4, "the rest": 7}, "shares_of_the_highest_filled_state_percent": {"O 2p": 64, "Pd 4d": 31, "Ba 5d": 2, "the rest": 3}, "shares_of_the_lowest_empty_state_percent": {"O 2p": 45, "Pd 4d": 43, "Ba 5d": 4, "the rest": 9}}, "ground_state": {"method": "r²SCAN", "program": "our DFT code", "energy_above_hull_meV_per_atom": 0, "magnetic_order": "none"}, "notes_on_the_results": {"notes": ["The highest energy at which Ba 5p holds most of the states is −10.87 eV, and the next band begins 3.90 eV above that."]}, "run_times": {"this_property": ["Our DFT code, r²SCAN single point with density of states, 2 runs (30 atoms, 45 k-points, 539-point k-mesh for the density of states): 86 to 88 s each on 16 vCPUs (AMD EPYC).", "Of these, the runs added for the analysis of the shells (methods run: r²SCAN) used 23 vCPU-minutes.", "Of these, the runs added for the analysis of the band edges (methods run: r²SCAN) used 23 vCPU-minutes.", "A calculation may also rest on runs that weren't added for it."]}}